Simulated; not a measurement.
{"material": "C2/m As₂Te₃(100) on R-3m NaTmS₂(0001)", "family": "junctions of semiconductors and insulators", "design": {"substrate": "NaTmS2", "film": "As2Te3", "fit": 1}, "method": "One abrupt interface between two stoichiometric slabs in vacuum, at 0 K, with the film strained to the substrate. Indices are on the axes of each space group's standard setting. Each crystal was relaxed beforehand in r²SCAN+rVV10 in VASP. The learned potential PET-MAD ranked its faces and endings, and with D3 chose the arrangement, and but for magnetic metals and some other magnets set the film's thinning and inner displacements and each slab's far face, which DFT holds as they are. r²SCAN+rVV10 in our DFT code (PAW, 480 eV, dipole correction) relaxed up to 6 Å on each side of the interface, and the same atoms of each slab alone, for up to three pairs of endings. The values are those of the pair with the highest work of separation less the cost of its two cuts, which is the potential's less what the bare slabs gain in DFT. Band edges are those of the unstrained bulk crystals in HSE06, plus any spin–orbit shift from r²SCAN in VASP, lined up by the atoms' potentials in each slab's middle, and followed to the interface along any field there.", "check_against_measurements": {"summary": "The valence offsets were compared with published measurements on 103 pairs, whatever face was measured, and the conduction offsets on 40, many of them derived from measured gaps. They were 0.91 and 0.93 eV off (root mean square). Half of the valence offsets were within 0.38 eV, but 19 missed by over 1 eV, and the worst by 3.9 eV. Sorted afterwards, those with a face that is said to be made neutral by a partly filled plane, or with a warning of a field, did no better than predicting no change, and those with a gap of over 6 eV were about 1.2 eV off. The work and the dipole are unchecked. About a fifth of the library was added after this comparison: most of its magnets, ordered alloys and semimetals, every crystal of over 24 atoms, and those with Pr, Nd or a noble gas.", "properties": {"valence offset": {"bar": "missed, with a mean error in a change of 0.92 eV, against a bar of 0.35 and 1.76 for predicting no change", "least_change_taken_as_resolved": "0.95 eV"}, "conduction offset": {"bar": "missed, with a mean error in a change of 0.70 eV, against a bar of 0.35 and 1.42 for predicting no change", "least_change_taken_as_resolved": "0.95 eV"}}}, "known_limit": "Where our DFT code holds a lanthanide's 4f shell in the core, it uses pslibrary's PAW files with an added f projector. That projector was set by agreement with VASP, so a repeat in VASP isn't wholly independent. Our DFT code often warns that a k-mesh, which is shifted off Γ, lacks the crystal's symmetry. For 107 bulk crystals with that warning, the HSE06 gaps were within 0.1 eV of VASP's. Its effect on the slabs is untested.", "warnings": ["Spin–orbit coupling may close or invert As₂Te₃'s gap, which these edges don't allow for, so they may be out by a few tenths of an eV.", "The 4f electrons of Tm are held in the core, as for a trivalent atom, by pslibrary's PAW files with an added f projector that was set by agreement with VASP.", "Nothing tests how far the two crystals would react in time, or whether this interface could be grown. Other faces, endings or oxygen contents can give very different values."], "caution": "Some of these results are doubtful; see the notes after them.", "substrate": {"formula": "NaTmS2", "space_group": "R-3m", "lattice_lengths_A": [3.896, 3.896, 19.649], "face": "(0001)", "cells_in_the_ending": 2, "outer_planes_before_relaxing": "Na, S₂ at 1.8 Å", "on_the_relaxed_bare_face": "each element's outermost atom lies at a depth of 0.0 Å for Na, 1.4 Å for S and 2.9 Å for Tm", "hse06_gap_eV": 3.17, "r2scan_rvv10_gap_without_spin_orbit_coupling_eV": 2.67, "spin_orbit_coupling_included": true, "bare_ionisation_energy_eV": 3.58, "bare_electron_affinity_eV": 0.41}, "film": {"formula": "As2Te3", "space_group": "C2/m", "lattice_lengths_A": [14.653, 4.022, 10.022], "face": "(100)", "cells_in_the_ending": 1, "outer_planes_before_relaxing": "Te, AsTe at 1.3 Å, AsTe at 2.6 Å", "on_the_relaxed_bare_face": "each element's outermost atom lies at a depth of 0.0 Å for Te and 1.2 Å for As", "note": "The lattice lengths are the unstrained crystal's, and the bare levels the strained film's.", "hse06_gap_eV": 0.67, "r2scan_rvv10_gap_without_spin_orbit_coupling_eV": 0.57, "spin_orbit_coupling_included": true, "bare_ionisation_energy_eV": 4.84, "bare_electron_affinity_eV": 4.17}, "fit": "2 cells of As₂Te₃(100) on 6 of NaTmS₂(0001), with [010] along [11-20], in 78.9 Å² and 152 atoms; the film is strained by +1.0% and −3.1% in the plane and +0.9% along its normal", "values": {"valence_offset_eV": -0.05, "conduction_offset_eV": -2.55, "work_of_separation_J_per_m2": 0.26, "shortest_distance_across_A": 3.12, "interface_dipole_eV": 1.21, "alignment": "between types I and II, as the two valence edges are nearly level"}, "standard_errors": {}, "definitions": {"valence_offset_eV": "The film's valence edge less the substrate's.", "conduction_offset_eV": "The film's conduction edge less the substrate's.", "work_of_separation_J_per_m2": "The energy to part the interface into two relaxed slabs, with the film still strained.", "shortest_distance_across_A": "The shortest distance between an atom of the substrate and one of the film.", "interface_dipole_eV": "How far joining raises the film's levels against the substrate's, from where a common vacuum level puts them."}, "search": ["the learned potential PET-MAD, with D3's dispersion, relaxed 32 placings, and has a work of separation of 0.36 J/m² for this one", "NaTmS₂(0001) is made neutral by a partly filled outer plane, and ends, before relaxing and in 2 cells of its face, in Na, S₂ at 1.8 Å", "As₂Te₃ ends, before relaxing and in one cell of its face, in Te, AsTe at 1.3 Å, AsTe at 2.6 Å", "the potential has no spin, and was given Y in place of Tm"], "other_endings": [], "bonding": "shortest distance across 3.12 Å (Te–Na, the film's atom first); contacts within 1.17 times their covalent radii and 0.7 Å of both atoms' shortest: Te–Na 3.8 per nm² at 3.12–3.18 Å, As–Na 1.3 per nm² at 3.29 Å", "structure": {"cell_A": [[-1.948, 3.374, 0.0], [-17.532, -10.122, 0.0], [0.0, 0.0, 64.0]], "symbols": "Na S S Tm Tm S S Na Na S S Tm Tm S S Na Na S S Tm Tm S S Na Na S S Tm Tm S S Na Na S S Tm Tm S S Na Na S S Tm Tm S S Na Na S S Tm Tm S S Na Na S S Tm Tm S S Na Na S S Tm Tm S S Na Te As Te As Te Te As Te As Te Te As Te As Te Te As Te As Te Te As Te As Te Te As Te As Te Te As Te As Te Te As Te As Te Te As Te As Te Te As Te As Te Te As Te As Te Te As Te As Te Te As Te As Te Te As Te As Te Te As Te As Te Te As Te As Te", "substrate_atoms": 72, "positions_from_the_learned_potential_A": [[-3.92, -0.02, 7.21], [-5.85, -1.12, 8.64], [-1.95, -1.13, 8.59], [-1.93, 1.13, 10.13], [-3.92, -2.26, 10.17], [-3.88, 0.01, 11.69], [-5.86, -3.38, 11.69], [-1.95, -1.12, 13.47], [-5.84, -1.12, 13.47], [-3.9, -2.25, 15.26], [-1.95, 1.12, 15.26], [-0.0, 0.0, 16.75], [-3.9, 0.0, 16.75], [-1.95, -1.12, 18.24], [-5.84, -1.12, 18.24], [-1.95, 1.12, 20.02], [-3.9, -2.25, 20.02], [-3.93, -0.02, 21.81], [-0.02, -0.01, 21.72], [-5.84, -1.13, 23.42], [-3.87, 2.26, 23.33], [-1.93, 1.14, 24.83], [-5.8, 1.15, 24.94], [-3.77, 0.07, 26.44], [-9.77, -3.39, 7.21], [-11.69, -4.5, 8.64], [-7.8, -4.5, 8.59], [-7.78, -2.24, 10.13], [-9.76, -5.63, 10.17], [-9.72, -3.36, 11.69], [-11.71, -6.76, 11.69], [-7.79, -4.5, 13.47], [-11.69, -4.5, 13.47], [-9.74, -5.62, 15.26], [-7.79, -2.25, 15.26], [-5.84, -3.37, 16.75], [-9.74, -3.37, 16.75], [-7.79, -4.5, 18.24], [-11.69, -4.5, 18.24], [-7.79, -2.25, 20.02], [-9.74, -5.62, 20.02], [-9.73, -3.37, 21.82], [-7.77, 0.01, 21.85], [-11.71, -4.51, 23.37], [-9.73, -1.12, 23.36], [-7.8, -2.25, 24.93], [-9.74, -5.62, 24.89], [-9.82, -3.42, 26.43], [-15.61, -6.76, 7.21], [-17.53, -7.87, 8.64], [-13.64, -7.87, 8.59], [-13.62, -5.62, 10.13], [-15.61, -9.01, 10.17], [-15.57, -6.74, 11.69], [-0.02, -0.01, 11.69], [-13.64, -7.87, 13.47], [-17.53, -7.87, 13.47], [-15.58, -9.0, 15.26], [-13.64, -5.62, 15.26], [-11.69, -6.75, 16.75], [-15.58, -6.75, 16.75], [-13.64, -7.87, 18.24], [-17.53, -7.87, 18.24], [-13.64, -5.62, 20.02], [-15.58, -9.0, 20.02], [-15.6, -6.76, 21.72], [-13.6, -3.35, 21.76], [-17.56, -7.89, 23.27], [-15.57, -4.49, 23.26], [-13.66, -5.63, 24.79], [-15.61, -9.01, 24.75], [-15.63, -6.77, 26.2], [-12.36, -7.1, 56.79], [-14.56, -6.12, 55.58], [-10.46, -3.75, 55.34], [-10.96, -6.28, 54.21], [-15.6, -8.97, 53.89], [-13.59, -5.56, 53.2], [-9.44, -3.16, 52.87], [-9.95, -5.7, 51.74], [-14.56, -8.37, 51.55], [-16.78, -7.38, 50.33], [-12.95, -5.21, 49.34], [-13.22, -7.59, 48.1], [-9.06, -5.2, 47.93], [-11.51, -4.35, 46.82], [-16.07, -6.99, 46.54], [-12.15, -7.0, 45.76], [-7.96, -4.57, 45.48], [-10.41, -3.73, 44.37], [-15.02, -6.39, 44.19], [-15.29, -8.77, 42.96], [-11.46, -6.6, 41.97], [-13.68, -5.6, 40.74], [-9.51, -3.21, 40.57], [-10.01, -5.74, 39.46], [-14.58, -8.38, 39.17], [-12.61, -5.01, 38.39], [-17.18, -7.65, 38.12], [-8.92, -5.11, 37.01], [-13.53, -7.77, 36.82], [-15.75, -6.78, 35.6], [-11.91, -4.62, 34.61], [-12.24, -7.06, 33.46], [-8.02, -4.61, 33.1], [-10.53, -3.81, 32.12], [-15.05, -6.43, 32.0], [-11.2, -6.45, 31.1], [-15.72, -9.06, 30.87], [-9.6, -3.27, 29.55], [-13.91, -5.77, 29.72], [-14.21, -8.19, 28.51], [-3.6, -2.04, 56.79], [-5.8, -1.06, 55.58], [-1.69, 1.31, 55.34], [-2.19, -1.22, 54.21], [-6.84, -3.91, 53.89], [-4.83, -0.5, 53.2], [-18.21, -8.22, 52.87], [-1.18, -0.64, 51.74], [-5.8, -3.31, 51.55], [-8.02, -2.32, 50.33], [-4.18, -0.15, 49.34], [-4.45, -2.53, 48.1], [-0.29, -0.13, 47.93], [-2.74, 0.71, 46.82], [-7.3, -1.93, 46.54], [-3.39, -1.94, 45.76], [-16.73, -9.63, 45.48], [-1.64, 1.33, 44.37], [-6.25, -1.33, 44.19], [-6.53, -3.71, 42.96], [-2.69, -1.54, 41.97], [-4.91, -0.54, 40.74], [-18.28, -8.27, 40.57], [-1.25, -0.68, 39.46], [-5.81, -3.32, 39.17], [-3.84, 0.05, 38.39], [-8.42, -2.58, 38.12], [-0.15, -0.05, 37.01], [-4.76, -2.71, 36.82], [-6.98, -1.72, 35.6], [-3.15, 0.45, 34.61], [-3.39, -1.94, 33.38], [-16.88, -9.72, 33.28], [-1.73, 1.27, 32.06], [-6.37, -1.4, 31.45], [-2.38, -1.36, 31.02], [-7.08, -4.07, 30.53], [-18.12, -8.2, 29.65], [-5.6, -0.97, 28.98], [-5.88, -3.38, 27.84]], "relaxed_positions_A": [[-3.92, -0.02, 7.21], [-5.85, -1.12, 8.64], [-1.95, -1.13, 8.59], [-1.93, 1.13, 10.13], [-3.92, -2.26, 10.17], [-3.88, 0.01, 11.69], [-5.86, -3.38, 11.69], [-1.95, -1.12, 13.47], [-5.84, -1.12, 13.47], [-3.9, -2.25, 15.26], [-1.95, 1.12, 15.26], [0.0, 0.0, 16.75], [-3.9, 0.0, 16.75], [-1.95, -1.12, 18.24], [-5.84, -1.12, 18.24], [-1.95, 1.12, 20.02], [-3.9, -2.25, 20.02], [-3.94, -0.03, 21.86], [-0.03, -0.01, 21.76], [-5.84, -1.12, 23.42], [-3.87, 2.27, 23.31], [-1.92, 1.14, 24.76], [-5.81, 1.14, 24.92], [-3.75, 0.08, 26.35], [-9.77, -3.39, 7.21], [-11.69, -4.5, 8.64], [-7.8, -4.5, 8.59], [-7.78, -2.24, 10.13], [-9.76, -5.63, 10.17], [-9.72, -3.36, 11.69], [-11.71, -6.76, 11.69], [-7.79, -4.5, 13.47], [-11.69, -4.5, 13.47], [-9.74, -5.62, 15.26], [-7.79, -2.25, 15.26], [-5.84, -3.37, 16.75], [-9.74, -3.37, 16.75], [-7.79, -4.5, 18.24], [-11.69, -4.5, 18.24], [-7.79, -2.25, 20.02], [-9.74, -5.62, 20.02], [-9.72, -3.36, 21.88], [-7.78, 0.01, 21.93], [-11.72, -4.52, 23.33], [-9.74, -1.12, 23.37], [-7.8, -2.25, 24.94], [-9.76, -5.63, 24.83], [-9.86, -3.44, 26.33], [-15.61, -6.76, 7.21], [-17.53, -7.87, 8.64], [-13.64, -7.87, 8.59], [-13.62, -5.62, 10.13], [-15.61, -9.01, 10.17], [-15.57, -6.74, 11.69], [-0.02, -0.01, 11.69], [-13.64, -7.87, 13.47], [-17.53, -7.87, 13.47], [-15.58, -9.0, 15.26], [-13.64, -5.62, 15.26], [-11.69, -6.75, 16.75], [-15.58, -6.75, 16.75], [-13.64, -7.87, 18.24], [-17.53, -7.87, 18.24], [-13.64, -5.62, 20.02], [-15.58, -9.0, 20.02], [-15.6, -6.75, 21.75], [-13.6, -3.35, 21.79], [-17.56, -7.89, 23.24], [-15.57, -4.49, 23.24], [-13.66, -5.63, 24.73], [-15.61, -9.01, 24.69], [-15.63, -6.77, 26.08], [-12.32, -7.08, 56.74], [-14.52, -6.1, 55.54], [-10.41, -3.73, 55.3], [-10.92, -6.26, 54.17], [-15.56, -8.95, 53.85], [-13.55, -5.53, 53.16], [-9.4, -3.13, 52.82], [-9.91, -5.68, 51.7], [-14.52, -8.35, 51.51], [-16.74, -7.36, 50.29], [-12.91, -5.19, 49.3], [-13.18, -7.57, 48.06], [-9.02, -5.17, 47.89], [-11.46, -4.33, 46.78], [-16.03, -6.97, 46.5], [-12.11, -6.97, 45.72], [-7.92, -4.55, 45.44], [-10.36, -3.7, 44.33], [-14.98, -6.36, 44.15], [-15.25, -8.75, 42.92], [-11.42, -6.58, 41.93], [-13.63, -5.58, 40.7], [-9.47, -3.19, 40.52], [-9.97, -5.72, 39.41], [-14.54, -8.36, 39.13], [-12.57, -4.99, 38.35], [-17.14, -7.62, 38.07], [-8.87, -5.09, 36.96], [-13.49, -7.75, 36.78], [-15.71, -6.76, 35.56], [-11.87, -4.59, 34.57], [-12.19, -7.02, 33.41], [-7.96, -4.58, 33.0], [-10.47, -3.78, 32.07], [-15.06, -6.43, 31.97], [-11.17, -6.43, 31.05], [-15.72, -9.06, 30.85], [-9.59, -3.27, 29.49], [-13.94, -5.79, 29.68], [-14.24, -8.21, 28.48], [-3.55, -2.02, 56.74], [-5.75, -1.04, 55.54], [-1.65, 1.34, 55.3], [-2.15, -1.2, 54.17], [-6.8, -3.89, 53.85], [-4.78, -0.47, 53.16], [-18.17, -8.19, 52.82], [-1.14, -0.62, 51.7], [-5.75, -3.29, 51.51], [-7.98, -2.3, 50.29], [-4.14, -0.13, 49.3], [-4.41, -2.51, 48.06], [-0.25, -0.11, 47.89], [-2.7, 0.73, 46.78], [-7.26, -1.91, 46.5], [-3.34, -1.91, 45.72], [-16.68, -9.61, 45.44], [-1.6, 1.36, 44.33], [-6.21, -1.3, 44.15], [-6.48, -3.68, 42.92], [-2.65, -1.52, 41.93], [-4.87, -0.52, 40.7], [-18.24, -8.25, 40.52], [-1.21, -0.66, 39.41], [-5.77, -3.3, 39.13], [-3.8, 0.07, 38.35], [-8.37, -2.56, 38.07], [-0.11, -0.03, 36.96], [-4.72, -2.69, 36.78], [-6.94, -1.7, 35.56], [-3.11, 0.47, 34.57], [-3.35, -1.92, 33.33], [-16.87, -9.72, 33.26], [-1.72, 1.27, 32.04], [-6.36, -1.41, 31.3], [-2.35, -1.34, 30.99], [-7.04, -4.05, 30.4], [-18.1, -8.19, 29.65], [-5.65, -1.0, 28.81], [-5.98, -3.44, 27.71]], "largest_force_eV_per_A": 0.028}, "notes_on_the_results": {"warnings": ["NaTmS₂'s bare levels, and so the dipole, are those of its partly filled plane, and may be far from a real surface's. So may the line-up, where the crystals hardly bond."]}, "run_times": ["structure search with the learned potential PET-MAD and D3 (152 atoms): 207 s on 16 vCPUs (Intel Xeon).", "r²SCAN+rVV10 potentials and edges of a bulk crystal in our DFT code, 2 runs (4 to 10 atoms): 6 to 8 s each on 16 vCPUs (AMD EPYC, Intel Xeon).", "HSE06 band edges of a bulk crystal in our DFT code (4 atoms): 19 s on 16 vCPUs (AMD EPYC).", "HSE06 band edges of a bulk crystal in our DFT code (10 atoms): 19 s on 16 vCPUs (AMD EPYC).", "r²SCAN+rVV10 relaxation of a slab in our DFT code, 3 runs (72 to 152 atoms): 136 to 1,467 s each on 16 vCPUs (Intel Xeon).", "r²SCAN+rVV10 single point of a slab in our DFT code, 3 runs (72 to 152 atoms): 77 to 505 s each on 16 vCPUs (Intel Xeon)."]}